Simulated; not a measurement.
{"formula": "Fr2O2", "space_group": "Immm", "property": "orbital make-up of the electronic states", "method": {"name": "r²SCAN+rVV10, with Löwdin's projections of the states", "program": "our DFT code", "known_error": "In our tests on 61 crystals, our DFT code and VASP agreed within 0.05 eV on a centre and 1 point on a share nine times in ten, but another choice of orbitals often changes a share by 10 to 60% of itself, and typically moves a centre by 0.1 eV, or by 0.3 for an early metal's d and 0.7 for a metal's p."}, "notes": ["Our DFT code projects the states on free atoms' orbitals, made orthogonal by Löwdin's method, and our own script averages over energy, so counts and shares are approximate.", "A shell's centre is the mean energy of the middle 80% of its filled states, over all its element's atoms, and its marks are the means around their 10% and 90% points. Its count includes its share of the bonds, so a formally empty shell has one too.", "What a shell has below the lowest energy that is counted, as in the 2s bands of N, O and F, is left out, so its count can be short.", "Energies are from the valence-band top, and states are counted down to −12 eV. A shell may have gaps between its marks, so its centre is a mean and needn't be a level. Weight in a distant band can pull a mark far out, and the centre too.", "The shares of the highest filled and the lowest empty state are means over any states that are degenerate with them. Those within 0.3 eV can differ, since a flatter band nearby can outweigh that state.", "The values leave out spin–orbit coupling.", "The remaining notes are on the crystal's structure and ground state.", "Nearly all the compounds of Fr from which the hull is built are copies of like elements' compounds, so a missing competing phase is likelier than usual.", "The gap in r²SCAN+rVV10 is typically 20 to 30% too narrow, by our tests."], "caution": "Some of these results are doubtful; see the notes after them.", "values": {"filled_shells": {"O 2p": {"electrons_per_atom": 4.7, "centre_eV": -2.82, "lower_mark_eV": -5.9, "upper_mark_eV": -0.5}}, "shares_within_0.3_eV_of_the_valence_band_top_percent": {"O 2p": 95, "the rest": 5}, "shares_within_0.3_eV_of_the_conduction_band_bottom_percent": {"O 2p": 6, "the rest": 94}, "shares_of_the_highest_filled_state_percent": {"O 2p": 96, "the rest": 4}, "shares_of_the_lowest_empty_state_percent": {"O 2p": 4, "the rest": 96}}, "structure": {"cell": {"a": 4.308, "b": 6.609, "c": 7.72}, "sites": [["Fr", "4i", 0, 0, 0.2516], ["O", "4g", 0, 0.3864, 0]], "relaxed_in": "r²SCAN+rVV10", "starting_structure": "a guess, made by putting other elements into another crystal's structure, with its cell estimated from like compounds, by learned potentials and a fit to DFT's volumes"}, "ground_state": {"method": "r²SCAN+rVV10", "program": "our DFT code", "energy_above_hull_meV_per_atom": 0, "magnetic_order": "none"}, "notes_on_the_results": {"notes": ["The rest of the states lies in shells that aren't named, such as most elements' outer s, or in no orbital, as between the atoms. At the conduction-band bottom it is so large that the named shells are a poor description. Most metals' empty p shells aren't projected on, so their neighbours' counts and shares take in part of that weight."]}, "run_times": {"this_property": ["Our DFT code, r²SCAN+rVV10 single point with density of states (4 atoms, 7×7×7 k-mesh, 15×15×15 k-mesh for the density of states): 11 s on 16 vCPUs (AMD EPYC)."]}}